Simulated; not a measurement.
{"material": "amorphous Si₈₆Ta₉Sc₅ oxynitride with 20% N", "family": "silicate, aluminate and oxynitride glasses", "design": {"Al": 0, "Mg": 0, "Sr": 0, "La": 0, "Y": 0, "Sc": 5, "Ta": 9, "Ti": 0, "nitrogen": 20}, "nominal_atomic_percent": {"Si": 30.32, "Ta": 3.17, "Sc": 1.76, "O": 51.8, "N": 12.95}, "method": "One small cell of this glass, which a learned potential quenched from the melt. r²SCAN in the DFT code relaxed the atoms without spin, in a cell whose volume the potential had set, and HSE06 was run on the result. A gap lies between a cell's highest filled and lowest empty levels at Γ, so tail and defect states count. The formation energy is from the elements' crystals and O₂ and N₂ molecules, with no correction. The quench is many orders of magnitude faster than any real melt's, and the glass has no hydrogen or pores, so a deposited film may be denser or lighter. This composition may crystallise, unmix or lose nitrogen when it is really melted.", "check_against_measurements": "None of these values has been checked against measurements.", "atoms_in_the_cell": {"N": 10, "O": 41, "Sc": 2, "Si": 24, "Ta": 2}, "shows_crystalline_order": false, "formation_energy_ev_per_atom": -2.528, "r2scan_gap_ev": 2.825, "hse06_gap_ev": 3.828, "relaxation": {"converged": true, "steps": 8, "energy_change_ev": -0.16, "largest_force_left_ev_per_angstrom": 0.036}, "structure_from_the_learned_potential": {"cubic_cell_side_angstrom": 10.344, "positions_angstrom": {"N": [[2.244, 4.677, 5.321], [4.623, 1.95, 9.999], [7.52, 10.218, 3.732], [9.15, 2.195, 3.328], [8.624, 7.794, 3.308], [5.773, 7.946, 2.857], [7.323, 0.74, 9.275], [2.894, 5.439, 3.064], [7.408, 6.623, 1.122], [0.78, 3.614, 3.181]], "O": [[0.993, 0.481, 1.852], [6.914, 1.201, 6.668], [4.882, 5.917, 4.933], [3.162, 1.907, 2.124], [4.828, 6.144, 0.993], [7.726, 1.299, 1.279], [0.108, 3.086, 5.801], [10.151, 7.536, 1.117], [6.742, 3.926, 0.682], [6.413, 8.002, 5.176], [3.009, 3.895, 0.521], [2.305, 7.864, 1.977], [7.954, 9.23, 7.383], [0.545, 5.266, 7.217], [1.062, 7.839, 7.616], [6.588, 3.27, 8.246], [0.921, 8.538, 4.147], [9.57, 7.23, 5.823], [1.804, 6.372, 0.036], [6.458, 2.267, 3.189], [5.428, 8.44, 0.054], [2.043, 1.551, 10.064], [8.112, 9.087, 0.842], [1.376, 1.323, 4.292], [5.411, 9.742, 8.036], [6.735, 4.851, 3.16], [8.974, 6.701, 8.213], [5.91, 7.127, 8.12], [2.317, 10.225, 7.725], [1.54, 8.973, 9.957], [0.288, 6.113, 3.74], [4.585, 2.36, 6.812], [10.3, 2.68, 0.76], [3.503, 8.019, 8.584], [3.525, 7.893, 4.486], [3.015, 9.984, 3.286], [9.84, 0.367, 10.069], [8.994, 4.633, 1.781], [4.537, 3.562, 4.084], [6.692, 3.583, 5.559], [2.018, 3.07, 7.647]], "Sc": [[3.24, 1.596, 8.034], [7.523, 7.381, 7.06]], "Si": [[3.275, 2.294, 0.562], [10.272, 6.738, 7.299], [0.618, 1.232, 0.46], [5.077, 7.418, 4.339], [5.072, 8.307, 8.785], [1.287, 3.983, 6.584], [6.932, 0.026, 7.775], [9.812, 3.319, 2.164], [1.418, 4.996, 3.832], [9.999, 7.498, 4.259], [1.298, 7.799, 0.655], [6.152, 3.585, 4.023], [7.428, 5.017, 1.679], [2.153, 0.925, 2.921], [6.153, 2.637, 6.784], [2.097, 8.805, 8.398], [0.197, 2.445, 4.329], [2.414, 8.525, 3.506], [8.636, 7.726, 1.576], [5.873, 7.398, 1.226], [7.172, 8.664, 3.758], [8.285, 0.183, 0.175], [3.721, 4.863, 4.507], [7.721, 1.276, 3.005]], "Ta": [[6.425, 2.411, 9.926], [3.089, 5.6, 1.174]]}}, "structure_relaxed_by_dft": {"cubic_cell_side_angstrom": 10.344, "positions_angstrom": {"N": [[2.234, 4.633, 5.282], [4.615, 1.9, 9.935], [7.486, 10.247, 3.804], [9.156, 2.185, 3.315], [8.612, 7.806, 3.336], [5.779, 7.974, 2.862], [7.3, 0.724, 9.289], [2.9, 5.401, 3.034], [7.395, 6.631, 1.118], [0.768, 3.621, 3.125]], "O": [[0.979, 0.53, 1.863], [6.906, 1.174, 6.664], [4.879, 5.916, 4.929], [3.162, 1.927, 2.115], [4.828, 6.202, 1.003], [7.739, 1.304, 1.285], [0.079, 3.123, 5.762], [10.147, 7.547, 1.161], [6.671, 3.938, 0.694], [6.395, 8.012, 5.187], [3.097, 3.886, 0.459], [2.323, 7.87, 1.976], [7.96, 9.217, 7.397], [0.555, 5.275, 7.192], [1.133, 7.816, 7.589], [6.577, 3.224, 8.248], [0.92, 8.555, 4.128], [9.589, 7.26, 5.831], [1.764, 6.323, 0.103], [6.466, 2.288, 3.168], [5.464, 8.494, 0.059], [2.038, 1.557, 10.072], [8.095, 9.091, 0.894], [1.41, 1.374, 4.303], [5.411, 9.725, 8.017], [6.717, 4.863, 3.174], [9.024, 6.736, 8.226], [5.972, 7.121, 8.172], [2.363, 10.199, 7.742], [1.536, 8.922, 9.946], [0.301, 6.123, 3.758], [4.573, 2.354, 6.792], [10.247, 2.683, 0.719], [3.536, 7.978, 8.635], [3.515, 7.885, 4.463], [3.016, 10.011, 3.279], [9.835, 0.34, 10.088], [8.945, 4.626, 1.788], [4.54, 3.547, 4.117], [6.699, 3.555, 5.564], [1.974, 3.058, 7.632]], "Sc": [[3.215, 1.602, 7.988], [7.553, 7.377, 7.09]], "Si": [[3.301, 2.269, 0.544], [10.304, 6.758, 7.296], [0.601, 1.244, 0.453], [5.074, 7.422, 4.335], [5.109, 8.307, 8.79], [1.265, 3.975, 6.566], [6.926, 0.006, 7.777], [9.782, 3.31, 2.138], [1.41, 4.987, 3.805], [10.003, 7.511, 4.272], [1.293, 7.777, 0.677], [6.157, 3.583, 4.03], [7.385, 5.014, 1.683], [2.148, 0.952, 2.925], [6.141, 2.593, 6.768], [2.142, 8.78, 8.4], [0.194, 2.464, 4.298], [2.412, 8.551, 3.497], [8.626, 7.725, 1.607], [5.878, 7.455, 1.227], [7.156, 8.688, 3.788], [8.274, 0.181, 0.186], [3.718, 4.858, 4.495], [7.721, 1.276, 3.016]], "Ta": [[6.418, 2.409, 9.922], [3.121, 5.574, 1.162]]}}, "run_times": ["a learned potential's quench at 7 K/ps in LAMMPS, 4 melts to a run, 4 runs (397 to 400 atoms): 3,427 to 4,502 s each on 4 vCPUs (AMD EPYC).", "a learned potential's quench of 6 small cells in LAMMPS (79 atoms): 339 s on 4 vCPUs (AMD EPYC).", "r²SCAN relaxation, 6 runs (77 to 79 atoms): 27 to 82 s each on 16 vCPUs (AMD EPYC).", "r²SCAN single point, 6 runs (77 to 79 atoms): 6 to 14 s each on 16 vCPUs (AMD EPYC, Intel Xeon).", "HSE06 single point, 6 runs (77 to 79 atoms): 15 to 25 s each on 16 vCPUs (AMD EPYC, Intel Xeon)."]}